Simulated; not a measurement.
{"series": "W clusters on bare monoclinic HfO₂(-111)", "what_changes": "the number of atoms", "about": "These values are gathered from the members' own records, and the series may have further members that aren't given here. A pair of members is compared in the methods that have both. The methods disagree on it if two put it in opposite orders, each by more than any stated margin, and it's otherwise too close to tell if one is within that margin. Signs are counted likewise. A percentage is null where the mean size is within the margin. Agreement between methods doesn't show that they're right.", "quantities": [{"quantity": "binding of the last atom, against a lone adatom, in eV", "methods_and_checks": ["Slab DFT in our DFT code, on the lowest flat and heaped clusters that a search with learned potentials and DFT found. Each semilocal method relaxed those, and any hybrid's or VASP's values are single points. A positive binding is a gain. One that breaks or much stretches a bond of the slab counts as reacted, and is used only where no other was found, or where most clusters react. A cluster is heaped if an atom sits on top of others, or stands over 1.2 Å above one and clearly further from the slab, so an upright one counts. Any other is called flat, and can be tilted, puckered or even three-dimensional. Either may be a saddle. This method missed our own marks against measurements. In r²SCAN+rVV10, dimers' binding on metals had a median error of 47% (0.09 eV; always guessing the measured median gives 34%), too strong in 6 of 14, with the right sign in 10 of 11 changes over 0.1 eV. Lone atoms' binding, nearly all on metals, had a median error of 26% (0.53 eV; always guessing the measured median gives 15%), too strong in 21 of 26, with the right sign in 48 of 62 changes over 0.1 eV. Whether the flat cluster of six is the lower gave the observed wetting in 50 of 59 pairs, and wrongly said 'wets' in 9 and 'does not wet' in 0, while guessing that metals alone are wetted gets 50. No nitride, silica or passivated face was among these. The search can miss a form's lowest cluster, and the slab, its mesh or a sheet's cell can be too small. A search of twice the effort from another seed, on 25 random pairs whose surface mostly stays intact, ended over 0.1 eV lower for 8 of 129 structures and as much higher for 1 (by at most 1.2 eV, or 11% of that one's binding against free atoms). It found 6 forms that the first hadn't, and missed 3. With a denser mesh (and a metal one layer thicker) or a wider sheet, the binding per atom of 12 clusters of four against free atoms moved by at most 0.09 eV (2%). Heaped less flat moved by at most 0.11 eV (10% of its mean size), but for one case whose new search missed the lowest heap, by 2.0 eV."], "members": [{"member": "2 atoms", "note": "A reacted structure lies 0.4 eV lower in r²SCAN+rVV10. Its own record lists doubts.", "r²SCAN+rVV10": 3.14, "PBEsol": 3.81, "rev-vdW-DF2": 3.75, "HSE06+D3(BJ)": 3.1}, {"member": "3 atoms", "note": "Its flat form's atoms differ in height by 0.8 Å, so that form isn't a level layer. Its own record lists doubts.", "r²SCAN+rVV10": 3.89, "PBEsol": 3.96, "rev-vdW-DF2": 3.83}, {"member": "4 atoms", "note": "Its own record lists doubts.", "r²SCAN+rVV10": 4.34, "PBEsol": 4.65, "rev-vdW-DF2": 4.53}, {"member": "5 atoms", "note": "Its own record lists doubts.", "r²SCAN+rVV10": 3.75, "PBEsol": 4.39, "rev-vdW-DF2": 4.24}, {"member": "6 atoms", "note": "Its own record lists doubts.", "r²SCAN+rVV10": 3.91, "PBEsol": 4.29, "rev-vdW-DF2": 4.03}], "agreement": {"margin": 0.05, "all methods": {"on_each_member's_sign": {"agree": 5, "disagree": 0}, "on_each_pair's_order": {"agree": 7, "disagree": 2, "too_close_to_tell": 1}}, "PBEsol against r²SCAN+rVV10": {"on_each_member's_sign": {"agree": 5, "disagree": 0}, "on_each_pair's_order": {"agree": 7, "disagree": 2, "too_close_to_tell": 1}, "mean_difference": 0.414, "mean_absolute_difference_as_percent_of_the_mean_size": 10.9, "mean_absolute_difference_in_changes_between_members_as_percent_of_their_mean_size": 59.8}, "rev-vdW-DF2 against r²SCAN+rVV10": {"on_each_member's_sign": {"agree": 5, "disagree": 0}, "on_each_pair's_order": {"agree": 7, "disagree": 2, "too_close_to_tell": 1}, "mean_difference": 0.27, "mean_absolute_difference_as_percent_of_the_mean_size": 7.7, "mean_absolute_difference_in_changes_between_members_as_percent_of_their_mean_size": 66.8}}}, {"quantity": "energy per atom over the bulk metal, in eV", "methods_and_checks": ["Slab DFT in our DFT code, on the lowest flat and heaped clusters that a search with learned potentials and DFT found. Each semilocal method relaxed those, and any hybrid's or VASP's values are single points. A positive binding is a gain. One that breaks or much stretches a bond of the slab counts as reacted, and is used only where no other was found, or where most clusters react. A cluster is heaped if an atom sits on top of others, or stands over 1.2 Å above one and clearly further from the slab, so an upright one counts. Any other is called flat, and can be tilted, puckered or even three-dimensional. Either may be a saddle. This method missed our own marks against measurements. In r²SCAN+rVV10, dimers' binding on metals had a median error of 47% (0.09 eV; always guessing the measured median gives 34%), too strong in 6 of 14, with the right sign in 10 of 11 changes over 0.1 eV. Lone atoms' binding, nearly all on metals, had a median error of 26% (0.53 eV; always guessing the measured median gives 15%), too strong in 21 of 26, with the right sign in 48 of 62 changes over 0.1 eV. Whether the flat cluster of six is the lower gave the observed wetting in 50 of 59 pairs, and wrongly said 'wets' in 9 and 'does not wet' in 0, while guessing that metals alone are wetted gets 50. No nitride, silica or passivated face was among these. The search can miss a form's lowest cluster, and the slab, its mesh or a sheet's cell can be too small. A search of twice the effort from another seed, on 25 random pairs whose surface mostly stays intact, ended over 0.1 eV lower for 8 of 129 structures and as much higher for 1 (by at most 1.2 eV, or 11% of that one's binding against free atoms). It found 6 forms that the first hadn't, and missed 3. With a denser mesh (and a metal one layer thicker) or a wider sheet, the binding per atom of 12 clusters of four against free atoms moved by at most 0.09 eV (2%). Heaped less flat moved by at most 0.11 eV (10% of its mean size), but for one case whose new search missed the lowest heap, by 2.0 eV."], "members": [{"member": "2 atoms", "note": "A reacted structure lies 0.4 eV lower in r²SCAN+rVV10. Its own record lists doubts.", "r²SCAN+rVV10": 4.51, "PBEsol": 4.43, "rev-vdW-DF2": 4.22}, {"member": "3 atoms", "note": "Its flat form's atoms differ in height by 0.8 Å, so that form isn't a level layer. Its own record lists doubts.", "r²SCAN+rVV10": 3.74, "PBEsol": 3.74, "rev-vdW-DF2": 3.57}, {"member": "4 atoms", "note": "Its own record lists doubts.", "r²SCAN+rVV10": 3.24, "PBEsol": 3.23, "rev-vdW-DF2": 3.07}, {"member": "5 atoms", "note": "Its own record lists doubts.", "r²SCAN+rVV10": 3.06, "PBEsol": 2.97, "rev-vdW-DF2": 2.83}, {"member": "6 atoms", "note": "Its own record lists doubts.", "r²SCAN+rVV10": 2.91, "PBEsol": 2.81, "rev-vdW-DF2": 2.7}], "agreement": {"margin": 0.04, "all methods": {"on_each_member's_sign": {"agree": 5, "disagree": 0}, "on_each_pair's_order": {"agree": 10, "disagree": 0}}, "PBEsol against r²SCAN+rVV10": {"on_each_member's_sign": {"agree": 5, "disagree": 0}, "on_each_pair's_order": {"agree": 10, "disagree": 0}, "mean_difference": -0.056, "mean_absolute_difference_as_percent_of_the_mean_size": 1.6, "mean_absolute_difference_in_changes_between_members_as_percent_of_their_mean_size": 7.2}, "rev-vdW-DF2 against r²SCAN+rVV10": {"on_each_member's_sign": {"agree": 5, "disagree": 0}, "on_each_pair's_order": {"agree": 10, "disagree": 0}, "mean_difference": -0.214, "mean_absolute_difference_as_percent_of_the_mean_size": 6.1, "mean_absolute_difference_in_changes_between_members_as_percent_of_their_mean_size": 7.7}}}, {"quantity": "heaped less flat, for the whole cluster (positive if flat is lower), in eV", "methods_and_checks": ["Slab DFT in our DFT code, on the lowest flat and heaped clusters that a search with learned potentials and DFT found. Each semilocal method relaxed those, and any hybrid's or VASP's values are single points. A positive binding is a gain. One that breaks or much stretches a bond of the slab counts as reacted, and is used only where no other was found, or where most clusters react. A cluster is heaped if an atom sits on top of others, or stands over 1.2 Å above one and clearly further from the slab, so an upright one counts. Any other is called flat, and can be tilted, puckered or even three-dimensional. Either may be a saddle. This method missed our own marks against measurements. In r²SCAN+rVV10, dimers' binding on metals had a median error of 47% (0.09 eV; always guessing the measured median gives 34%), too strong in 6 of 14, with the right sign in 10 of 11 changes over 0.1 eV. Lone atoms' binding, nearly all on metals, had a median error of 26% (0.53 eV; always guessing the measured median gives 15%), too strong in 21 of 26, with the right sign in 48 of 62 changes over 0.1 eV. Whether the flat cluster of six is the lower gave the observed wetting in 50 of 59 pairs, and wrongly said 'wets' in 9 and 'does not wet' in 0, while guessing that metals alone are wetted gets 50. No nitride, silica or passivated face was among these. The search can miss a form's lowest cluster, and the slab, its mesh or a sheet's cell can be too small. A search of twice the effort from another seed, on 25 random pairs whose surface mostly stays intact, ended over 0.1 eV lower for 8 of 129 structures and as much higher for 1 (by at most 1.2 eV, or 11% of that one's binding against free atoms). It found 6 forms that the first hadn't, and missed 3. With a denser mesh (and a metal one layer thicker) or a wider sheet, the binding per atom of 12 clusters of four against free atoms moved by at most 0.09 eV (2%). Heaped less flat moved by at most 0.11 eV (10% of its mean size), but for one case whose new search missed the lowest heap, by 2.0 eV."], "members": [{"member": "3 atoms", "note": "Its flat form's atoms differ in height by 0.8 Å, so that form isn't a level layer. Its own record lists doubts.", "r²SCAN+rVV10": 0.52, "PBEsol": 0.28, "rev-vdW-DF2": 0.23}, {"member": "4 atoms", "note": "Its own record lists doubts.", "r²SCAN+rVV10": 0.57, "PBEsol": 0.26, "rev-vdW-DF2": 0.32, "HSE06+D3(BJ)": 0.6}, {"member": "5 atoms", "note": "Its own record lists doubts.", "r²SCAN+rVV10": -1.13, "PBEsol": -1.3, "rev-vdW-DF2": -1.29}, {"member": "6 atoms", "note": "Its own record lists doubts.", "r²SCAN+rVV10": -1.36, "PBEsol": -1.51, "rev-vdW-DF2": -1.38, "HSE06+D3(BJ)": -0.9}], "agreement": {"margin": 0.05, "all methods": {"on_each_member's_sign": {"agree": 4, "disagree": 0}, "on_each_pair's_order": {"agree": 5, "disagree": 0, "too_close_to_tell": 1}}, "PBEsol against r²SCAN+rVV10": {"on_each_member's_sign": {"agree": 4, "disagree": 0}, "on_each_pair's_order": {"agree": 5, "disagree": 0, "too_close_to_tell": 1}, "mean_difference": -0.217, "mean_absolute_difference_as_percent_of_the_mean_size": 24.3, "mean_absolute_difference_in_changes_between_members_as_percent_of_their_mean_size": 7.4}, "rev-vdW-DF2 against r²SCAN+rVV10": {"on_each_member's_sign": {"agree": 4, "disagree": 0}, "on_each_pair's_order": {"agree": 5, "disagree": 0, "too_close_to_tell": 1}, "mean_difference": -0.18, "mean_absolute_difference_as_percent_of_the_mean_size": 20.1, "mean_absolute_difference_in_changes_between_members_as_percent_of_their_mean_size": 12.1}, "HSE06+D3(BJ) against r²SCAN+rVV10": {"on_each_member's_sign": {"agree": 2, "disagree": 0}, "on_each_pair's_order": {"agree": 1, "disagree": 0}, "mean_difference": 0.245, "mean_absolute_difference_as_percent_of_the_mean_size": 25.4, "mean_absolute_difference_in_changes_between_members_as_percent_of_their_mean_size": 22.3}}}]}